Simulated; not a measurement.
{"formula": "Rb3Ru2O6", "space_group": "R3", "property": "orbital make-up of the electronic states", "method": {"name": "r²SCAN, with Löwdin's projections of the states", "program": "our DFT code", "known_error": "In our tests on 61 crystals, our DFT code and VASP agreed within 0.05 eV on a centre and 1 point on a share nine times in ten, but another choice of orbitals often changes a share by 10 to 60% of itself, and typically moves a centre by 0.1 eV, or by 0.3 for an early metal's d and 0.7 for a metal's p."}, "notes": ["Our DFT code projects the states on free atoms' orbitals, made orthogonal by Löwdin's method, and our own script averages over energy, so counts and shares are approximate.", "A shell's centre is the mean energy of the middle 80% of its filled states, over all its element's atoms, and its marks are the means around their 10% and 90% points. Its count includes its share of the bonds, so a formally empty shell has one too.", "What a shell has below the lowest energy that is counted, as in the 2s bands of N, O and F, is left out, so its count can be short.", "Energies are from the valence-band top, and states are counted down to −12 eV, or −17 for Rb 4p. A shell may have gaps between its marks, so its centre is a mean and needn't be a level. Weight in a distant band can pull a mark far out, and the centre too.", "The shares of the highest filled and the lowest empty state are means over any states that are degenerate with them. Those within 0.3 eV can differ, since a flatter band nearby can outweigh that state.", "The rest of the states lies in shells that aren't named, such as most elements' outer s, or in no orbital, as between the atoms. Most metals' empty p shells aren't projected on, so their neighbours' counts and shares take in part of that weight.", "These states are calculated without spin–orbit coupling, which would split Rb 4p.", "The remaining notes are on the crystal's structure and ground state.", "r²SCAN can choose the wrong magnetic order, or give one to a crystal that really has none."], "caution": "The crystal's structure or ground state is in some doubt; see the notes after the results.", "structure": {"cell": {"a": 11.309, "c": 10.368}, "sites": [["Rb", "9b", 0.0247, 0.3964, 0], ["Rb", "9b", 0.0647, 0.7039, 0.6761], ["Ru", "3a", 0, 0, 0.1721], ["Ru", "3a", 0, 0, 0.4106], ["Ru", "3a", 0, 0, 0.6715], ["Ru", "3a", 0, 0, 0.9095], ["O", "9b", 0.021, 0.1381, 0.0416], ["O", "9b", 0.0321, 0.1404, 0.5408], ["O", "9b", 0.1481, 0.1246, 0.2853], ["O", "9b", 0.1521, 0.1136, 0.7957]], "relaxed_in": "r²SCAN", "starting_structure": "a guess, made by putting other elements into another crystal's structure, and relaxing or resizing it with learned potentials"}, "values": {"filled_shells": {"Rb 4p": {"electrons_per_atom": 5.9, "centre_eV": -10.84, "lower_mark_eV": -11.2, "upper_mark_eV": -10.5}, "Ru 4d": {"electrons_per_atom": 5.8, "centre_eV": -3.98, "lower_mark_eV": -6.6, "upper_mark_eV": -0.5}, "O 2p": {"electrons_per_atom": 4.9, "centre_eV": -3.59, "lower_mark_eV": -6.1, "upper_mark_eV": -1.5}}, "shares_within_0.3_eV_of_the_valence_band_top_percent": {"Ru 4d": 64, "O 2p": 33, "the rest": 3}, "shares_within_0.3_eV_of_the_conduction_band_bottom_percent": {"Ru 4d": 57, "O 2p": 38, "the rest": 4}, "shares_of_the_highest_filled_state_percent": {"Ru 4d": 62, "O 2p": 36, "the rest": 3}, "shares_of_the_lowest_empty_state_percent": {"Ru 4d": 58, "O 2p": 37, "the rest": 5}}, "ground_state": {"method": "r²SCAN", "program": "our DFT code", "energy_above_hull_meV_per_atom": 0, "magnetic_order": "antiferromagnetic"}, "notes_on_the_results": {"notes": ["The highest energy at which Rb 4p holds most of the states is −10.43 eV, and the next band begins 2.90 eV above that.", "The remaining notes are on the crystal's structure and ground state.", "Without a U, the gap in r²SCAN of a compound with moments on an open d shell can be several times too narrow.", "The ground state leaves out spin–orbit coupling, which is strong on Ru, and can change or remove the moments, and with them the order and any gap."]}, "run_times": {"this_property": ["Our DFT code, r²SCAN single point with density of states (44 atoms, 4×4×4 k-mesh, 7×7×7 k-mesh for the density of states, spin-polarised): 12 min on 16 vCPUs (Intel Xeon)."]}}